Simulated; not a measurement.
{"series": "Adsorption of Zr(NMe2)4 on metals with adsorbed O", "what_changes": "the metal, with its usual cover of O", "about": "These values are gathered from the members' own records, and the series may have further members that aren't given here. A pair of members is compared in the methods that have both. The methods disagree on it if two put it in opposite orders, each by more than any stated margin, and it's otherwise too close to tell if one is within that margin. Signs are counted likewise. A percentage is null where the mean size is within the margin. Agreement between methods doesn't show that they're right.", "quantities": [{"quantity": "adsorption energy, in eV", "methods_and_checks": ["Plane-wave PAW DFT, with one adsorbate in a periodic slab's cell. A learned potential proposed the poses, r²SCAN+rVV10 relaxed the best, and the other functionals took its lowest structure, which they relaxed again on metals and left as it was elsewhere, so another form may be lower in them. Each value is for the lowest structure found in which the adsorbate stays whole, counted from the clean slab and the free adsorbate, and is negative for binding. A member that reacted in every start, or in effect in its lowest structure, is missing. Reactions weren't searched for and no barrier was calculated, so a member with no remark on a lower product may be only metastable too. Members can also differ in their cell, as each one's coverage shows, and unlike surfaces in their slab's thickness and in how fully they're ended."], "members": [{"member": "Mo(110), with half a layer of O in threefold hollows (2×1)", "note": "0.9 per nm²; Zr bonded to the surface's O at 2.21 Å, with 1 Zr–N bond much stretched; its class is unchecked against measurements; its own record has a doubt", "r²SCAN+rVV10": -3.42, "rev-vdW-DF2": -2.85, "vdW-DF2": -2.19}, {"member": "Ru(0001), with a quarter layer of O in hcp hollows (2×2)", "note": "1.0 per nm²; Zr bonded to the surface's Ru at 2.83 Å; its class is unchecked against measurements", "r²SCAN+rVV10": -3.33, "rev-vdW-DF2": -2.78, "vdW-DF2": -1.92}, {"member": "W(110), with half a layer of O in threefold hollows (2×1)", "note": "0.9 per nm²; Zr bonded to the surface's O at 2.22 Å, with 1 Zr–N bond much stretched; its class is unchecked against measurements; its own record has a doubt", "r²SCAN+rVV10": -3.13, "rev-vdW-DF2": -2.58, "vdW-DF2": -1.85}, {"member": "Ir(111), with a quarter layer of O in fcc hollows (2×2)", "note": "1.0 per nm²; Zr bonded to the surface's Ir at 2.79 Å; its class is unchecked against measurements", "r²SCAN+rVV10": -3.92, "rev-vdW-DF2": -3.24, "vdW-DF2": -2.25}], "agreement": {"margin": 0.05, "all methods": {"on_each_member's_sign": {"agree": 4, "disagree": 0}, "on_each_pair's_order": {"agree": 6, "disagree": 0}}, "rev-vdW-DF2 against r²SCAN+rVV10": {"on_each_member's_sign": {"agree": 4, "disagree": 0}, "on_each_pair's_order": {"agree": 6, "disagree": 0}, "mean_difference": 0.587, "mean_absolute_difference_as_percent_of_the_mean_size": 17.0, "mean_absolute_difference_in_changes_between_members_as_percent_of_their_mean_size": 16.7}, "vdW-DF2 against r²SCAN+rVV10": {"on_each_member's_sign": {"agree": 4, "disagree": 0}, "on_each_pair's_order": {"agree": 6, "disagree": 0}, "mean_difference": 1.4, "mean_absolute_difference_as_percent_of_the_mean_size": 40.5, "mean_absolute_difference_in_changes_between_members_as_percent_of_their_mean_size": 58.9}}}]}